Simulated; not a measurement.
{"material": "P6₃/mmc Os(10-10) on I4₁/amd NbBO₄(110)", "family": "metals on semiconductors and insulators", "design": {"substrate": "NbBO4", "film": "Os", "fit": 1}, "method": "One abrupt interface between two stoichiometric slabs in vacuum, at 0 K, with the film strained to the substrate. Indices are on the axes of each space group's standard setting. Each crystal was relaxed beforehand in r²SCAN+rVV10 in VASP. The learned potential PET-MAD ranked its faces and endings, and with D3 chose the arrangement, and but for magnetic metals and some other magnets set the film's thinning and inner displacements and each slab's far face, which DFT holds as they are. r²SCAN+rVV10 in our DFT code (PAW, 480 eV, dipole correction) relaxed up to 6 Å on each side of the interface, and the same atoms of each slab alone, for up to three pairs of endings. The values are those of the pair with the highest work of separation less the cost of its two cuts, which is the potential's less what the bare slabs gain in DFT. Band edges are those of the unstrained bulk crystals in HSE06, plus any spin–orbit shift from r²SCAN in VASP, lined up by the atoms' potentials in each slab's middle, and followed to the interface along any field there.", "check_against_measurements": {"summary": "The barriers were compared with published measurements on 249 pairs, whatever face was measured and with a pair's two barriers related by its measured gap, and were 0.45 eV off for electrons and 0.53 for holes (root mean square), with the largest misses on wide gaps. Their differences between two substrates under one metal beat predicting none, though for electrons only narrowly without the gaps of over 5 eV, but those between two metals on one substrate didn't: they were 0.44 eV off against 0.38, though 70% of those measured at 0.2 eV or more had the right sign. The works were compared with those of 62 pairs, mostly from liquid drops on ceramics or glass and then raised by 28% (the median by which the solid metals' calculated surface energies exceed their liquids' measured surface tensions), and were 0.76 J/m² too high on average, most of all on nitrides, SiC and diamond, and their differences were worse than predicting none (1.04 against 0.54 J/m²). The dipole is unchecked. Where two metals' barriers were calculated to differ by 0.65 eV or more, the measured difference was typically a third of that, so a ranking of metals is the calculation's, and may not hold in real contacts. The 25 electron barriers that were calculated at 0.6 eV or less, with 1.5 eV or more for holes, were 0.5 eV too low on average. About a fifth of the library was added after this comparison: most of its magnets, ordered alloys and semimetals, every crystal of over 24 atoms, and those with Pr, Nd or a noble gas. Eleven electron barriers with those metals, seven of them Cr's, were then 0.77 eV off, or 0.43 without Cr on BN, which was 2.2 eV too low. Three more were stopped unfinished.", "properties": {"electron barrier": {"bar": "missed, with an error in a change of substrate of 0.63 eV, against a bar of 0.40 and 1.31 for predicting no change", "least_change_taken_as_resolved": "0.65 eV"}, "hole barrier": {"bar": "missed, with an error in a change of substrate of 0.80 eV, against a bar of 0.40 and 1.71 for predicting no change", "least_change_taken_as_resolved": "0.8 eV"}}, "failed": {"a barrier's change between two metals on one substrate": "an error of 0.44 eV, against a bar of 0.40 and 0.38 for predicting no change", "work of separation": "an error in a change of 1.04 J/m², against a bar of 0.45 and 0.54 for predicting no change"}}, "known_limit": "Against measurements of liquid metals on crystals with a gap, this method's works of separation did worse than predicting no change. They are those of ideal, clean faces, and can be many times the measured ones, above all on diamond, SiC and nitrides.", "warnings": ["Nothing tests how far the two crystals would react in time, or whether this interface could be grown. Other faces, endings or oxygen contents can give very different values."], "caution": "Some of these results are doubtful; see the notes after them.", "substrate": {"formula": "NbBO4", "space_group": "I4_1/amd", "lattice_lengths_A": [6.216, 6.216, 5.482], "face": "(110)", "cells_in_the_ending": 1, "outer_planes_before_relaxing": "O₂, NbB at 0.8 Å, O₂ at 1.6 Å, O₂ at 2.2 Å", "on_the_relaxed_bare_face": "each element's outermost atom lies at a depth of 0.0 Å for O, 1.4 Å for Nb and 1.6 Å for B", "hse06_gap_eV": 4.3, "r2scan_rvv10_gap_without_spin_orbit_coupling_eV": 3.18, "spin_orbit_coupling_included": true, "bare_ionisation_energy_eV": 10.27, "bare_electron_affinity_eV": 5.97}, "film": {"formula": "Os", "space_group": "P6_3/mmc", "lattice_lengths_A": [2.728, 2.728, 4.315], "face": "(10-10)", "cells_in_the_ending": 1, "outer_planes_before_relaxing": "Os, Os at 0.8 Å, Os at 2.4 Å", "note": "The lattice lengths are the unstrained crystal's, and the bare levels the strained film's.", "bare_work_function_eV": 5.18}, "fit": "2 cells of Os(10-10) on 1 of NbBO₄(110), with [1-213] along [1-1-1], in 24.1 Å² and 68 atoms; the film is strained by +1.9% and +0.5% in the plane and −0.5% along its normal", "values": {"electron_barrier_eV": 0.49, "hole_barrier_eV": 3.81, "work_of_separation_J_per_m2": 1.97, "shortest_distance_across_A": 2.05, "interface_dipole_eV": -1.28}, "standard_errors": {}, "definitions": {"electron_barrier_eV": "The substrate's conduction edge less the Fermi level.", "hole_barrier_eV": "The Fermi level less the substrate's valence edge.", "work_of_separation_J_per_m2": "The energy to part the interface into two relaxed slabs, with the film still strained.", "shortest_distance_across_A": "The shortest distance between an atom of the substrate and one of the film.", "interface_dipole_eV": "How far joining raises the film's levels against the substrate's, from where a common vacuum level puts them."}, "search": ["the learned potential PET-MAD, with D3's dispersion, relaxed 32 placings, and has a work of separation of 1.73 J/m² for this one", "NbBO₄ ends, before relaxing and in one cell of its face, in O₂, NbB at 0.8 Å, O₂ at 1.6 Å, O₂ at 2.2 Å", "Os ends, before relaxing and in one cell of its face, in Os, Os at 0.8 Å, Os at 2.4 Å"], "other_endings": [], "bonding": "shortest distance across 2.05 Å (Os–O, the film's atom first); contacts within 1.17 times their covalent radii and 0.7 Å of both atoms' shortest: Os–O 8.3 per nm² at 2.05 Å", "structure": {"cell_A": [[5.18, 0.0, 0.0], [-2.279, 4.652, 0.0], [0.0, 0.0, 43.2]], "symbols": "O O Nb B O O O O Nb B O O O O Nb B O O O O Nb B O O O O Nb B O O O O Nb B O O O O Nb B O O O O Nb B O O Os Os Os Os Os Os Os Os Os Os Os Os Os Os Os Os Os Os Os Os", "substrate_atoms": 48, "positions_from_the_learned_potential_A": [[3.9, 1.04, 7.16], [-0.98, 3.6, 7.15], [2.59, 0.0, 8.13], [4.04, 2.32, 7.91], [2.8, 2.06, 8.77], [0.09, 2.6, 8.78], [1.19, 0.37, 9.49], [1.71, 4.28, 9.49], [1.45, 2.33, 10.24], [5.18, 0.0, 10.28], [-0.15, 1.22, 11.05], [3.06, 3.43, 11.04], [0.47, 3.43, 11.66], [2.43, 1.23, 11.66], [4.04, 2.33, 12.45], [0.31, 4.65, 12.45], [-0.86, 4.25, 13.23], [3.76, 0.4, 13.23], [2.62, 2.72, 13.86], [0.28, 1.93, 13.86], [-2.28, 4.65, 14.64], [1.45, 2.33, 14.64], [1.29, 3.55, 15.43], [1.61, 1.1, 15.43], [4.2, 1.1, 16.06], [-1.3, 3.55, 16.06], [2.59, 0.0, 16.84], [4.04, 2.33, 16.84], [2.87, 1.93, 17.63], [0.03, 2.72, 17.63], [1.17, 0.4, 18.25], [1.73, 4.25, 18.25], [1.45, 2.33, 19.04], [-2.28, 4.65, 19.04], [-0.16, 1.22, 19.83], [3.06, 3.43, 19.83], [0.48, 3.43, 20.47], [2.43, 1.22, 20.47], [-1.14, 2.33, 21.22], [0.31, 4.65, 21.25], [-0.86, 4.25, 22.04], [3.76, 0.4, 22.04], [2.66, 2.69, 22.68], [0.25, 1.96, 22.68], [2.9, 4.65, 23.41], [1.45, 2.32, 23.43], [1.31, 3.58, 24.21], [1.59, 1.08, 24.22], [-0.42, 3.5, 36.05], [0.73, 1.18, 35.41], [2.59, 0.01, 33.85], [1.45, 2.34, 33.07], [-0.42, 3.5, 31.47], [0.72, 1.17, 30.71], [2.59, 0.01, 29.11], [1.45, 2.34, 28.36], [-0.43, 3.49, 26.82], [0.72, 1.2, 26.07], [3.31, 1.18, 36.05], [2.18, 3.5, 35.41], [-1.14, 2.33, 33.85], [5.18, 0.01, 33.07], [3.31, 1.17, 31.47], [2.17, 3.5, 30.71], [-1.14, 2.34, 29.11], [-0.0, 0.01, 28.34], [3.33, 1.19, 26.82], [2.17, 3.47, 26.06]], "relaxed_positions_A": [[3.9, 1.04, 7.16], [-0.98, 3.6, 7.15], [2.59, 0.0, 8.13], [4.04, 2.32, 7.91], [2.8, 2.06, 8.77], [0.09, 2.6, 8.78], [1.19, 0.37, 9.49], [1.71, 4.28, 9.49], [1.45, 2.33, 10.24], [5.18, 0.0, 10.28], [-0.15, 1.22, 11.05], [3.06, 3.43, 11.04], [0.47, 3.43, 11.66], [2.43, 1.23, 11.66], [4.04, 2.33, 12.45], [0.31, 4.65, 12.45], [-0.86, 4.25, 13.23], [3.76, 0.4, 13.23], [2.62, 2.72, 13.86], [0.28, 1.93, 13.86], [-2.28, 4.65, 14.64], [1.45, 2.33, 14.64], [1.29, 3.55, 15.43], [1.61, 1.1, 15.43], [4.2, 1.1, 16.06], [-1.3, 3.55, 16.06], [2.59, 0.0, 16.84], [4.04, 2.33, 16.84], [2.87, 1.93, 17.63], [0.03, 2.72, 17.63], [1.17, 0.4, 18.25], [1.73, 4.25, 18.25], [1.45, 2.33, 19.04], [-2.28, 4.65, 19.04], [-0.16, 1.23, 19.82], [3.06, 3.43, 19.83], [0.48, 3.43, 20.46], [2.42, 1.23, 20.46], [-1.14, 2.33, 21.23], [0.31, 4.65, 21.25], [-0.85, 4.24, 22.04], [3.76, 0.41, 22.04], [2.66, 2.69, 22.68], [0.24, 1.96, 22.68], [2.9, 4.65, 23.41], [1.45, 2.33, 23.43], [1.34, 3.58, 24.21], [1.57, 1.08, 24.21], [-0.41, 3.5, 36.05], [0.73, 1.17, 35.41], [2.59, 0.01, 33.85], [1.45, 2.33, 33.07], [-0.41, 3.5, 31.47], [0.73, 1.17, 30.72], [2.59, 0.01, 29.11], [1.45, 2.33, 28.35], [-0.44, 3.48, 26.82], [0.72, 1.17, 26.08], [3.32, 1.18, 36.05], [2.18, 3.5, 35.41], [-1.14, 2.33, 33.85], [5.18, 0.01, 33.07], [3.32, 1.17, 31.47], [2.18, 3.49, 30.72], [-1.14, 2.33, 29.12], [0.0, 0.01, 28.35], [3.34, 1.18, 26.82], [2.18, 3.49, 26.08]], "largest_force_eV_per_A": 0.048}, "notes_on_the_results": {"warnings": ["Alone, the slab of NbBO₄ has rearranged, moving an atom of O by 1.3 Å. Its bare levels are that slab's, and the work is measured against it."]}, "run_times": ["structure search with the learned potential PET-MAD and D3 (68 atoms): 177 s on 16 vCPUs (AMD EPYC).", "r²SCAN+rVV10 potentials and edges of a bulk crystal in our DFT code (12 atoms): 6 s on 16 vCPUs (AMD EPYC).", "HSE06 band edges of a bulk crystal in our DFT code (12 atoms): 11 s on 16 vCPUs (AMD EPYC).", "r²SCAN+rVV10 relaxation of a slab in our DFT code, 3 runs (20 to 68 atoms): 17 to 156 s each on 16 vCPUs (AMD EPYC, Intel Xeon).", "r²SCAN+rVV10 single point of a slab in our DFT code, 3 runs (20 to 68 atoms): 39 to 187 s each on 16 vCPUs (AMD EPYC, Intel Xeon)."]}